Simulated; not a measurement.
{"material": "amorphous Si₆₆Al₃₄ oxynitride with 7% N", "family": "silicate, aluminate and oxynitride glasses", "design": {"Al": 34, "Mg": 0, "Sr": 0, "La": 0, "Y": 0, "Sc": 0, "Ta": 0, "Ti": 0, "nitrogen": 7}, "nominal_atomic_percent": {"Si": 23.84, "Al": 12.28, "O": 59.4, "N": 4.47}, "method": "One small cell of this glass, which a learned potential quenched from the melt. r²SCAN in the DFT code relaxed the atoms without spin, in a cell whose volume the potential had set, and HSE06 was run on the result. A gap lies between a cell's highest filled and lowest empty levels at Γ, so tail and defect states count. The formation energy is from the elements' crystals and O₂ and N₂ molecules, with no correction. The quench is many orders of magnitude faster than any real melt's, and the glass has no hydrogen or pores, so a deposited film may be denser or lighter. This composition may crystallise, unmix or lose nitrogen when it is really melted.", "check_against_measurements": "None of these values has been checked against measurements.", "atoms_in_the_cell": {"Al": 10, "N": 4, "O": 47, "Si": 19}, "shows_crystalline_order": false, "formation_energy_ev_per_atom": -2.807, "r2scan_gap_ev": 4.194, "hse06_gap_ev": 5.18, "relaxation": {"converged": true, "steps": 5, "energy_change_ev": -0.093, "largest_force_left_ev_per_angstrom": 0.053}, "structure_from_the_learned_potential": {"cubic_cell_side_angstrom": 10.303, "positions_angstrom": {"Al": [[7.733, 0.615, 9.601], [7.655, 2.763, 6.786], [5.236, 9.98, 2.619], [9.679, 7.873, 9.97], [3.592, 2.087, 1.196], [6.343, 8.317, 8.22], [2.171, 8.332, 9.251], [1.218, 5.506, 8.163], [1.302, 7.754, 2.082], [7.651, 0.145, 6.628]], "N": [[3.887, 7.712, 5.773], [9.299, 4.159, 1.424], [1.058, 5.031, 6.411], [3.856, 5.064, 6.744]], "O": [[2.606, 3.129, 5.107], [9.131, 9.643, 9.564], [8.728, 6.789, 0.636], [3.819, 0.051, 6.622], [6.755, 4.952, 0.767], [0.66, 6.191, 2.343], [4.446, 6.103, 0.79], [3.693, 8.902, 9.784], [0.7, 9.227, 2.749], [7.316, 1.45, 5.458], [4.461, 0.988, 8.973], [3.226, 1.894, 2.857], [5.044, 4.457, 9.023], [9.28, 10.033, 7.004], [0.091, 1.515, 8.844], [9.213, 3.276, 6.291], [9.005, 0.146, 3.972], [4.602, 0.534, 1.13], [2.316, 1.967, 7.766], [4.71, 2.541, 6.994], [8.162, 2.55, 3.131], [6.597, 4.116, 6.918], [6.211, 9.281, 6.609], [1.067, 1.218, 4.11], [2.254, 1.986, 0.106], [2.496, 6.853, 8.221], [5.058, 6.529, 3.455], [1.253, 4.04, 9.085], [1.208, 3.616, 2.904], [3.071, 7.602, 2.714], [8.828, 5.831, 6.509], [10.031, 1.317, 1.842], [1.078, 7.977, 0.31], [6.31, 9.648, 9.517], [1.19, 9.4, 8.331], [8.381, 4.952, 9.094], [9.65, 4.892, 4.186], [4.691, 9.606, 4.222], [7.482, 1.352, 7.974], [10.193, 6.68, 8.608], [5.393, 8.497, 1.681], [6.633, 0.52, 2.994], [7.906, 1.853, 0.469], [2.701, 5.664, 4.422], [5.091, 7.197, 8.098], [4.592, 3.456, 1.043], [7.854, 7.525, 8.326]], "Si": [[4.659, 9.276, 5.767], [4.618, 7.151, 1.984], [5.087, 4.068, 7.441], [8.681, 6.177, 8.058], [8.322, 5.223, 0.444], [0.06, 4.762, 2.712], [4.73, 10.079, 9.983], [3.78, 1.374, 7.557], [3.857, 6.717, 7.221], [3.672, 6.914, 4.252], [0.098, 0.353, 3.13], [1.461, 2.431, 9.094], [7.747, 1.184, 3.867], [8.855, 2.47, 1.627], [10.167, 10.275, 8.329], [5.225, 4.706, 0.313], [9.798, 4.692, 5.793], [2.031, 2.475, 3.727], [2.528, 4.632, 5.689]]}}, "structure_relaxed_by_dft": {"cubic_cell_side_angstrom": 10.303, "positions_angstrom": {"Al": [[7.755, 0.631, 9.587], [7.637, 2.779, 6.761], [5.227, 9.997, 2.624], [9.679, 7.866, 9.963], [3.565, 2.107, 1.197], [6.347, 8.313, 8.221], [2.166, 8.344, 9.252], [1.217, 5.498, 8.159], [1.292, 7.754, 2.1], [7.666, 0.149, 6.6]], "N": [[3.89, 7.711, 5.78], [9.319, 4.149, 1.413], [1.048, 5.005, 6.411], [3.835, 5.058, 6.766]], "O": [[2.611, 3.133, 5.088], [9.146, 9.644, 9.542], [8.737, 6.787, 0.634], [3.82, 0.047, 6.642], [6.77, 4.955, 0.781], [0.674, 6.187, 2.35], [4.471, 6.104, 0.801], [3.695, 8.916, 9.777], [0.697, 9.231, 2.757], [7.3, 1.441, 5.437], [4.458, 1.012, 8.984], [3.223, 1.855, 2.861], [5.061, 4.45, 9.034], [9.289, 10.015, 6.979], [0.074, 1.517, 8.822], [9.2, 3.27, 6.274], [8.997, 0.151, 3.995], [4.595, 0.545, 1.131], [2.31, 1.971, 7.78], [4.714, 2.542, 7.001], [8.156, 2.556, 3.123], [6.587, 4.139, 6.916], [6.23, 9.278, 6.615], [1.048, 1.233, 4.121], [2.217, 1.98, 0.12], [2.5, 6.857, 8.236], [5.067, 6.556, 3.469], [1.227, 4.041, 9.091], [1.236, 3.606, 2.878], [3.069, 7.591, 2.724], [8.817, 5.825, 6.503], [10.013, 1.308, 1.855], [1.078, 7.987, 0.315], [6.311, 9.652, 9.519], [1.208, 9.415, 8.316], [8.385, 4.947, 9.093], [9.673, 4.864, 4.176], [4.694, 9.62, 4.232], [7.485, 1.347, 7.952], [10.187, 6.681, 8.602], [5.385, 8.504, 1.694], [6.655, 0.503, 2.958], [7.906, 1.866, 0.459], [2.72, 5.662, 4.431], [5.086, 7.195, 8.093], [4.592, 3.462, 1.064], [7.845, 7.509, 8.341]], "Si": [[4.658, 9.282, 5.77], [4.625, 7.152, 2.002], [5.079, 4.064, 7.454], [8.682, 6.162, 8.052], [8.338, 5.218, 0.444], [0.085, 4.749, 2.705], [4.73, 10.095, 9.988], [3.773, 1.38, 7.568], [3.848, 6.711, 7.224], [3.676, 6.914, 4.249], [0.087, 0.354, 3.152], [1.442, 2.439, 9.098], [7.748, 1.184, 3.85], [8.856, 2.472, 1.633], [10.181, 10.282, 8.302], [5.238, 4.694, 0.33], [9.786, 4.689, 5.781], [2.031, 2.46, 3.722], [2.519, 4.623, 5.687]]}}, "run_times": ["a learned potential's quench at 7 K/ps in LAMMPS, 4 melts to a run, 4 runs (399 to 401 atoms): 3,294 to 3,884 s each on 4 vCPUs (AMD EPYC).", "a learned potential's quench of 6 small cells in LAMMPS (80 atoms): 211 s on 4 vCPUs (AMD EPYC).", "r²SCAN relaxation, 6 runs (78 to 80 atoms): 16 to 44 s each on 16 vCPUs (AMD EPYC, Intel Xeon).", "r²SCAN single point, 6 runs (78 to 80 atoms): 7 to 13 s each on 16 vCPUs (AMD EPYC, Intel Xeon).", "HSE06 single point, 6 runs (78 to 80 atoms): 12 to 37 s each on 16 vCPUs (AMD EPYC, Intel Xeon)."]}